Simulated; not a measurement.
{"formula": "RbGdSiSe4", "space_group": "P2_1", "property": "band gap", "method": {"name": "HSE06, without phonons or spin–orbit coupling", "program": "dft", "known_error": "In our tests on 150 semiconductors to which it gave 1 to 4 eV, HSE06 missed the measured gap by 0.3 eV on average, and was up to about 1 eV too narrow in ionic ones."}, "notes": ["HSE06 with spin–orbit coupling isn't set up here for magnets.", "Coordinates of k are in the reciprocal axes of the conventional cell.", "The remaining notes are on the crystal's structure and ground state.", "r²SCAN+rVV10 can choose the wrong magnetic order, or give one to a crystal that really has none."], "caution": "The crystal's structure or ground state is in some doubt; see the notes after the results.", "structure": {"cell": {"a": 6.642, "b": 6.955, "c": 9.195, "beta": 108.84}, "sites": [["Rb", "2a", 0.2411, 0, 0.4375], ["Gd", "2a", 0.2684, 0.0179, 0.95], ["Si", "2a", 0.2886, 0.4818, 0.1752], ["Se", "2a", 0.0779, 0.4283, 0.9301], ["Se", "2a", 0.0942, 0.4852, 0.3346], ["Se", "2a", 0.464, 0.7433, 0.7791], ["Se", "2a", 0.4915, 0.7519, 0.205]], "relaxed_in": "r²SCAN+rVV10", "starting_structure": "a guess, made by putting other elements into another crystal's structure, and relaxing or resizing it with learned potentials"}, "values": {"band_gap_eV": 3.1, "gap_type": "indirect", "valence_top_at": "Γ", "conduction_bottom_at": "zone-boundary point k = (0.5, 0, −0.5)", "least_direct_gap_eV": 3.19, "least_direct_gap_at": "zone-boundary point k = (0.5, 0, −0.5)", "band_gap_with_spin_orbit_eV": null}, "ground_state": {"method": "r²SCAN+rVV10", "program": "dft", "energy_above_hull_meV_per_atom": 0, "band_gap_eV": 2.47, "magnetic_order": "antiferromagnetic", "kind_of_order_is_decided_in_this_method": false}, "notes_on_the_results": {"notes": ["The remaining notes are on the crystal's structure and ground state.", "The magnetic order is undecided, since the lowest states are too close to rank with confidence."]}, "run_times": {"this_property": ["HSE06 single point with band energies (14 atoms, 24 k-points, bands at 5 k-points, spin-polarised): 2.3 min on 16 vCPUs (Intel Xeon)."]}}